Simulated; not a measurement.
{"material": "I4/mmm SrGa₄(112) on Amm2 BaTiO₃(100)", "family": "metals on semiconductors and insulators", "design": {"substrate": "BaTiO3 Amm2", "film": "SrGa4", "fit": 1}, "method": "One abrupt interface between two stoichiometric slabs in vacuum, at 0 K, with the film strained to the substrate. Indices are on the axes of each space group's standard setting. Each crystal was relaxed beforehand in r²SCAN+rVV10 in VASP. The learned potential PET-MAD ranked its faces and endings, and with D3 chose the arrangement, and but for magnetic metals and some other magnets set the film's thinning and inner displacements and each slab's far face, which DFT holds as they are. r²SCAN+rVV10 in our DFT code (PAW, 480 eV, dipole correction) relaxed up to 6 Å on each side of the interface, and the same atoms of each slab alone, for up to three pairs of endings. The values are those of the pair with the highest work of separation less the cost of its two cuts, which is the potential's less what the bare slabs gain in DFT. Band edges are those of the unstrained bulk crystals in HSE06, plus any spin–orbit shift from r²SCAN in VASP, lined up by the atoms' potentials in each slab's middle, and followed to the interface along any field there.", "check_against_measurements": {"summary": "The barriers were compared with published measurements on 249 pairs, whatever face was measured and with a pair's two barriers related by its measured gap, and were 0.45 eV off for electrons and 0.53 for holes (root mean square), with the largest misses on wide gaps. Their differences between two substrates under one metal beat predicting none, though for electrons only narrowly without the gaps of over 5 eV, but those between two metals on one substrate didn't: they were 0.44 eV off against 0.38, though 70% of those measured at 0.2 eV or more had the right sign. The works were compared with those of 62 pairs, mostly from liquid drops on ceramics or glass and then raised by 28% (the median by which the solid metals' calculated surface energies exceed their liquids' measured surface tensions), and were 0.76 J/m² too high on average, most of all on nitrides, SiC and diamond, and their differences were worse than predicting none (1.04 against 0.54 J/m²). The dipole is unchecked. Where two metals' barriers were calculated to differ by 0.65 eV or more, the measured difference was typically a third of that, so a ranking of metals is the calculation's, and may not hold in real contacts. The 25 electron barriers that were calculated at 0.6 eV or less, with 1.5 eV or more for holes, were 0.5 eV too low on average. About a fifth of the library was added after this comparison: most of its magnets, ordered alloys and semimetals, every crystal of over 24 atoms, and those with Pr, Nd or a noble gas. Eleven electron barriers with those metals, seven of them Cr's, were then 0.77 eV off, or 0.43 without Cr on BN, which was 2.2 eV too low. Three more were stopped unfinished.", "properties": {"electron barrier": {"bar": "missed, with an error in a change of substrate of 0.63 eV, against a bar of 0.40 and 1.31 for predicting no change", "least_change_taken_as_resolved": "0.65 eV"}, "hole barrier": {"bar": "missed, with an error in a change of substrate of 0.80 eV, against a bar of 0.40 and 1.71 for predicting no change", "least_change_taken_as_resolved": "0.8 eV"}}, "failed": {"a barrier's change between two metals on one substrate": "an error of 0.44 eV, against a bar of 0.40 and 0.38 for predicting no change", "work of separation": "an error in a change of 1.04 J/m², against a bar of 0.45 and 0.54 for predicting no change"}}, "known_limit": "Against measurements of liquid metals on crystals with a gap, this method's works of separation did worse than predicting no change. They are those of ideal, clean faces, and can be many times the measured ones, above all on diamond, SiC and nitrides.", "warnings": ["Nothing tests how far the two crystals would react in time, or whether this interface could be grown. Other faces, endings or oxygen contents can give very different values."], "caution": "Some of these results are doubtful; see the notes after them.", "substrate": {"formula": "BaTiO3", "space_group": "Amm2", "lattice_lengths_A": [3.972, 5.668, 5.683], "face": "(100)", "cells_in_the_ending": 1, "outer_planes_before_relaxing": "TiO₂, BaO at 2.0 Å", "on_the_relaxed_bare_face": "each element's outermost atom lies at a depth of 0.0 Å for O, 0.1 Å for Ti and 1.9 Å for Ba", "hse06_gap_eV": 3.52, "r2scan_rvv10_gap_without_spin_orbit_coupling_eV": 2.44, "spin_orbit_coupling_included": true, "bare_ionisation_energy_eV": 7.51, "bare_electron_affinity_eV": 4.0}, "film": {"formula": "SrGa4", "space_group": "I4/mmm", "lattice_lengths_A": [4.405, 4.405, 10.643], "face": "(112)", "cells_in_the_ending": 1, "outer_planes_before_relaxing": "Ga, SrGa₂ at 0.6 Å, Ga at 1.3 Å, Ga at 2.7 Å", "on_the_relaxed_bare_face": "each element's outermost atom lies at a depth of 0.0 Å for Ga and 0.4 Å for Sr", "note": "The lattice lengths are the unstrained crystal's, and the bare levels the strained film's.", "bare_work_function_eV": 3.83}, "fit": "2 cells of SrGa₄(112) on 5 of BaTiO₃(100), with [3-1-1] along [031], in 80.5 Å² and 175 atoms; the film is strained by +2.9% and +1.9% in the plane and −1.3% along its normal", "values": {"electron_barrier_eV": 0.2, "hole_barrier_eV": 3.32, "work_of_separation_J_per_m2": 1.09, "shortest_distance_across_A": 1.98, "interface_dipole_eV": -0.36}, "standard_errors": {"electron_barrier_eV": 0.2, "hole_barrier_eV": 0.2, "interface_dipole_eV": 0.2}, "definitions": {"electron_barrier_eV": "The substrate's conduction edge less the Fermi level.", "hole_barrier_eV": "The Fermi level less the substrate's valence edge.", "work_of_separation_J_per_m2": "The energy to part the interface into two relaxed slabs, with the film still strained.", "shortest_distance_across_A": "The shortest distance between an atom of the substrate and one of the film.", "interface_dipole_eV": "How far joining raises the film's levels against the substrate's, from where a common vacuum level puts them.", "standard_errors": "Rough allowances for tied endings, a field in a slab, charge in r²SCAN's bands or a semimetal's gap on the k-mesh. They aren't statistical, and leave out the method's own error."}, "search": ["the learned potential PET-MAD, with D3's dispersion, relaxed 32 placings of 2 pairs of endings, and has a work of separation of 1.16 J/m² for this one", "BaTiO₃ ends, before relaxing and in one cell of its face, in TiO₂, BaO at 2.0 Å", "SrGa₄ ends, before relaxing and in one cell of its face, in Ga, SrGa₂ at 0.6 Å, Ga at 1.3 Å, Ga at 2.7 Å"], "other_endings": ["in the same DFT with BaTiO₃ ending in BaO, TiO₂ at 2.0 Å, which ranks 0.50 J/m² behind: electron barrier 0.92 eV, hole barrier 2.60 eV, dipole +2.52 eV and work of separation 0.60 J/m², with a bare ionisation energy of 3.91 eV for BaTiO₃ and Ga–O nearest across (its joined cell's furthest atom, of O, moved 0.58 Å; less sure, for the start of a reaction or of mixing)"], "bonding": "shortest distance across 1.98 Å (Ga–O, the film's atom first); contacts within 1.17 times their covalent radii and 0.7 Å of both atoms' shortest: Ga–O 2.5 per nm² at 1.98–2.01 Å, Sr–O 6.2 per nm² at 2.44–2.68 Å, Ga–Ti 5.0 per nm² at 2.89–3.23 Å, Sr–Ti 1.2 per nm² at 3.13 Å", "structure": {"cell_A": [[-8.016, 4.013, 0.0], [-4.035, -8.027, 0.0], [0.0, 0.0, 44.8]], "symbols": "Ba O Ti O O Ba O Ti O O Ba O Ti O O Ba O Ti O O Ba O Ti O O Ba O Ti O O Ba O Ti O O Ba O Ti O O Ba O Ti O O Ba O Ti O O Ba O Ti O O Ba O Ti O O Ba O Ti O O Ba O Ti O O Ba O Ti O O Ba O Ti O O Ba O Ti O O Ba O Ti O O Ba O Ti O O Ba O Ti O O Ba O Ti O O Ba O Ti O O Ba O Ti O O Ba O Ti O O Ba O Ti O O Ga Sr Ga Ga Ga Ga Sr Ga Ga Ga Ga Sr Ga Ga Ga Ga Sr Ga Ga Ga Ga Sr Ga Ga Ga Ga Sr Ga Ga Ga Ga Sr Ga Ga Ga Ga Sr Ga Ga Ga Ga Sr Ga Ga Ga Ga Sr Ga Ga Ga", "substrate_atoms": 125, "positions_from_the_learned_potential_A": [[-8.03, -4.02, 6.69], [-5.97, -1.95, 6.64], [-6.05, -2.04, 8.53], [-5.99, -3.95, 8.55], [-7.97, -1.97, 8.55], [-8.03, -4.01, 10.58], [-5.97, -1.95, 10.57], [-6.07, -2.05, 12.54], [-5.98, -3.93, 12.54], [-7.95, -1.96, 12.54], [-8.03, -4.01, 14.53], [-5.97, -1.95, 14.53], [-6.07, -2.05, 16.52], [-5.98, -3.93, 16.52], [-7.95, -1.96, 16.52], [-8.03, -4.01, 18.5], [-5.97, -1.95, 18.5], [-6.07, -2.04, 20.44], [-5.97, -3.91, 20.51], [-7.94, -1.95, 20.49], [-7.97, -4.01, 22.47], [-6.04, -1.9, 22.54], [-5.99, -2.11, 24.46], [-6.02, -3.88, 24.56], [-8.01, -1.81, 24.56], [-8.02, -0.0, 6.69], [-5.96, 2.06, 6.64], [-6.04, 1.97, 8.53], [-5.98, 0.07, 8.55], [-7.96, 2.05, 8.55], [-8.02, 0.0, 10.58], [-5.96, 2.06, 10.57], [-6.06, 1.97, 12.54], [-5.97, 0.08, 12.54], [-7.94, 2.06, 12.54], [-8.02, 0.01, 14.53], [-5.96, 2.06, 14.53], [-6.06, 1.97, 16.52], [-5.97, 0.08, 16.52], [-7.94, 2.06, 16.52], [-8.02, 0.01, 18.5], [-5.96, 2.06, 18.5], [-6.04, 1.98, 20.41], [-5.96, 0.1, 20.5], [-7.91, 2.07, 20.51], [-8.02, 0.03, 22.48], [-5.92, 2.02, 22.55], [-6.1, 2.13, 24.41], [-5.87, 0.22, 24.82], [-7.89, 2.05, 24.52], [-4.02, -4.02, 6.69], [-1.96, -1.95, 6.64], [-2.04, -2.04, 8.53], [-9.99, 0.07, 8.55], [-3.95, -1.97, 8.55], [-4.02, -4.01, 10.58], [-1.96, -1.95, 10.57], [-2.05, -2.05, 12.54], [-9.98, 0.08, 12.54], [-3.94, -1.96, 12.54], [-4.02, -4.01, 14.53], [-1.96, -1.95, 14.53], [-2.05, -2.05, 16.52], [-9.98, 0.08, 16.52], [-3.94, -1.96, 16.52], [-4.02, -4.01, 18.5], [-1.96, -1.95, 18.5], [-2.07, -2.04, 20.44], [-9.98, 0.09, 20.49], [-3.94, -1.95, 20.51], [-3.98, -4.02, 22.5], [-1.96, -1.96, 22.46], [-2.18, -1.98, 24.34], [-1.94, -3.8, 24.56], [-4.01, -1.92, 24.35], [-4.01, -0.0, 6.69], [-5.98, -5.96, 6.64], [-6.06, -6.05, 8.53], [-1.97, 0.07, 8.55], [-7.98, -5.98, 8.55], [-4.01, 0.0, 10.58], [-5.98, -5.96, 10.57], [-6.08, -6.06, 12.54], [-1.96, 0.08, 12.54], [-7.96, -5.97, 12.54], [-4.01, 0.01, 14.53], [-5.98, -5.97, 14.53], [-6.08, -6.06, 16.52], [-1.96, 0.08, 16.52], [-7.96, -5.97, 16.52], [-4.01, 0.01, 18.5], [-5.98, -5.97, 18.5], [-6.06, -6.06, 20.4], [-1.96, 0.09, 20.5], [-7.95, -5.96, 20.5], [-4.05, 0.04, 22.49], [-5.94, -5.94, 22.46], [-5.97, -6.19, 24.28], [-1.91, 0.04, 24.32], [-7.76, -5.92, 24.64], [-8.01, 4.01, 6.69], [-9.98, -1.95, 6.64], [-10.07, -2.04, 8.53], [-10.0, -3.95, 8.55], [-3.96, -5.98, 8.55], [-12.04, -4.01, 10.58], [-9.98, -1.95, 10.57], [-10.08, -2.05, 12.54], [-10.0, -3.93, 12.54], [-3.95, -5.97, 12.54], [-12.05, -4.01, 14.53], [-9.98, -1.95, 14.53], [-10.08, -2.05, 16.52], [-10.0, -3.93, 16.52], [-3.95, -5.97, 16.52], [-12.05, -4.01, 18.5], [-9.98, -1.95, 18.5], [-10.07, -2.04, 20.45], [-9.98, -3.94, 20.51], [-3.94, -5.98, 20.49], [-12.0, -4.01, 22.44], [-9.99, -1.92, 22.49], [-9.89, -2.11, 24.42], [-9.92, -3.94, 24.4], [-3.95, -5.89, 24.57], [-6.35, 3.0, 38.16], [-6.94, -5.32, 37.76], [-9.26, -2.75, 37.73], [-0.59, 0.14, 37.74], [-3.55, -5.47, 37.36], [-1.71, -0.86, 35.55], [-6.37, 3.08, 34.95], [-4.83, -6.45, 35.1], [-9.92, -1.47, 35.12], [-9.02, 0.96, 34.43], [-3.23, -6.36, 33.01], [-1.88, -0.38, 32.37], [-2.42, -3.9, 32.36], [-5.37, -4.89, 32.37], [-10.58, -4.44, 31.72], [-6.79, -5.71, 30.27], [-3.5, -5.78, 29.82], [-7.89, 2.64, 29.66], [-9.01, -4.32, 29.67], [-2.05, 0.11, 29.25], [-6.22, 2.68, 27.56], [-8.29, 0.22, 26.34], [-9.75, -2.79, 27.28], [-0.47, -0.09, 27.24], [-3.88, -5.7, 26.52], [-4.36, -3.02, 38.16], [-8.93, 0.71, 37.76], [-3.23, -0.74, 37.73], [-6.62, -1.87, 37.74], [-5.54, 0.55, 37.36], [-7.74, -2.87, 35.55], [-4.38, -2.94, 34.95], [-6.83, -0.43, 35.1], [-3.9, 0.54, 35.12], [-7.03, -5.06, 34.43], [-5.22, -0.34, 33.01], [-7.9, -2.39, 32.37], [-4.41, 2.12, 32.36], [-7.36, 1.13, 32.37], [-4.55, -2.43, 31.72], [-8.75, 0.23, 30.3], [-5.36, 0.25, 29.8], [-5.85, -3.28, 29.64], [-2.88, -2.37, 29.66], [-8.12, -1.87, 29.05], [-4.1, -3.34, 27.51], [-7.26, -4.63, 26.7], [-2.9, -1.01, 27.08], [-6.1, -1.8, 27.41], [-5.01, 0.34, 26.59]], "relaxed_positions_A": [[-8.03, -4.02, 6.69], [-5.97, -1.95, 6.64], [-6.05, -2.04, 8.53], [-5.99, -3.95, 8.55], [-7.97, -1.97, 8.55], [-8.03, -4.01, 10.58], [-5.97, -1.95, 10.57], [-6.07, -2.05, 12.54], [-5.98, -3.93, 12.54], [-7.95, -1.96, 12.54], [-8.03, -4.01, 14.53], [-5.97, -1.95, 14.53], [-6.07, -2.05, 16.52], [-5.98, -3.93, 16.52], [-7.95, -1.96, 16.52], [-8.03, -4.01, 18.5], [-5.97, -1.95, 18.5], [-6.06, -2.04, 20.48], [-5.97, -3.92, 20.51], [-7.96, -1.95, 20.48], [-7.98, -4.01, 22.48], [-6.02, -1.9, 22.51], [-6.04, -2.11, 24.48], [-6.04, -3.9, 24.53], [-7.96, -1.81, 24.54], [-8.02, -0.0, 6.69], [-5.96, 2.06, 6.64], [-6.04, 1.97, 8.53], [-5.98, 0.07, 8.55], [-7.96, 2.05, 8.55], [-8.02, 0.0, 10.58], [-5.96, 2.06, 10.57], [-6.06, 1.97, 12.54], [-5.97, 0.08, 12.54], [-7.94, 2.06, 12.54], [-8.02, 0.01, 14.53], [-5.96, 2.06, 14.53], [-6.06, 1.97, 16.52], [-5.97, 0.08, 16.52], [-7.94, 2.06, 16.52], [-8.02, 0.01, 18.5], [-5.96, 2.06, 18.5], [-6.04, 1.98, 20.42], [-5.96, 0.1, 20.49], [-7.92, 2.07, 20.5], [-8.02, 0.02, 22.48], [-5.94, 2.02, 22.56], [-6.1, 2.12, 24.4], [-5.86, 0.23, 24.84], [-7.89, 2.02, 24.53], [-4.02, -4.02, 6.69], [-1.96, -1.95, 6.64], [-2.04, -2.04, 8.53], [-9.99, 0.07, 8.55], [-3.95, -1.97, 8.55], [-4.02, -4.01, 10.58], [-1.96, -1.95, 10.57], [-2.05, -2.05, 12.54], [-9.98, 0.08, 12.54], [-3.94, -1.96, 12.54], [-4.02, -4.01, 14.53], [-1.96, -1.95, 14.53], [-2.05, -2.05, 16.52], [-9.98, 0.08, 16.52], [-3.94, -1.96, 16.52], [-4.02, -4.01, 18.5], [-1.96, -1.95, 18.5], [-2.06, -2.04, 20.46], [-9.98, 0.09, 20.49], [-3.94, -1.95, 20.51], [-4.01, -4.02, 22.51], [-1.96, -1.96, 22.47], [-2.18, -2.0, 24.36], [-1.94, -3.85, 24.56], [-4.0, -1.94, 24.36], [-4.01, -0.0, 6.69], [-5.98, -5.96, 6.64], [-6.06, -6.05, 8.53], [-1.97, 0.07, 8.55], [-7.98, -5.98, 8.55], [-4.01, 0.0, 10.58], [-5.98, -5.96, 10.57], [-6.08, -6.06, 12.54], [-1.96, 0.08, 12.54], [-7.96, -5.97, 12.54], [-4.01, 0.01, 14.53], [-5.98, -5.97, 14.53], [-6.08, -6.06, 16.52], [-1.96, 0.08, 16.52], [-7.96, -5.97, 16.52], [-4.01, 0.01, 18.5], [-5.98, -5.97, 18.5], [-6.05, -6.07, 20.45], [-1.96, 0.08, 20.5], [-7.96, -5.96, 20.5], [-4.05, 0.03, 22.5], [-5.94, -5.95, 22.47], [-6.01, -6.19, 24.33], [-1.92, 0.04, 24.33], [-7.82, -5.92, 24.63], [-8.01, 4.01, 6.69], [-9.98, -1.95, 6.64], [-10.07, -2.04, 8.53], [-10.0, -3.95, 8.55], [-3.96, -5.98, 8.55], [-12.04, -4.01, 10.58], [-9.98, -1.95, 10.57], [-10.08, -2.05, 12.54], [-10.0, -3.93, 12.54], [-3.95, -5.97, 12.54], [-12.05, -4.01, 14.53], [-9.98, -1.95, 14.53], [-10.08, -2.05, 16.52], [-10.0, -3.93, 16.52], [-3.95, -5.97, 16.52], [-12.05, -4.01, 18.5], [-9.98, -1.95, 18.5], [-10.06, -2.04, 20.47], [-9.98, -3.94, 20.51], [-3.95, -5.98, 20.49], [-12.02, -4.01, 22.46], [-9.95, -1.93, 22.48], [-9.96, -2.08, 24.41], [-9.93, -3.94, 24.4], [-3.89, -5.92, 24.51], [-6.34, 3.02, 38.2], [-6.93, -5.3, 37.79], [-9.25, -2.73, 37.77], [-0.58, 0.15, 37.78], [-3.54, -5.45, 37.39], [-1.7, -0.84, 35.59], [-6.35, 3.1, 34.99], [-4.82, -6.43, 35.14], [-9.91, -1.45, 35.15], [-9.0, 0.98, 34.46], [-3.22, -6.34, 33.05], [-1.86, -0.36, 32.4], [-2.41, -3.88, 32.4], [-5.35, -4.87, 32.41], [-10.57, -4.42, 31.76], [-6.78, -5.68, 30.33], [-3.48, -5.76, 29.84], [-7.88, 2.64, 29.69], [-9.0, -4.28, 29.68], [-2.04, 0.12, 29.23], [-6.22, 2.63, 27.6], [-8.27, 0.18, 26.31], [-9.85, -2.81, 27.21], [-0.43, -0.14, 27.24], [-4.13, -5.71, 26.5], [-4.35, -3.0, 38.2], [-8.92, 0.72, 37.79], [-3.22, -0.72, 37.77], [-6.61, -1.85, 37.78], [-5.53, 0.57, 37.39], [-7.72, -2.85, 35.59], [-4.36, -2.92, 34.99], [-6.81, -0.41, 35.14], [-3.89, 0.55, 35.15], [-7.01, -5.04, 34.46], [-5.21, -0.32, 33.05], [-7.89, -2.37, 32.4], [-4.4, 2.14, 32.4], [-7.35, 1.15, 32.41], [-4.54, -2.41, 31.76], [-8.74, 0.23, 30.32], [-5.36, 0.23, 29.81], [-5.89, -3.25, 29.66], [-2.85, -2.36, 29.67], [-8.11, -1.88, 29.0], [-4.07, -3.34, 27.52], [-7.3, -4.59, 26.7], [-2.88, -1.01, 27.05], [-6.08, -1.81, 27.37], [-4.99, 0.37, 26.61]], "largest_force_eV_per_A": 0.079}, "notes_on_the_results": {"warnings": ["The Fermi level has reached r²SCAN's own conduction band, whose carriers hold it back, so the barriers are less sure. The edges are read just behind the relaxed atoms."]}, "run_times": ["structure search with the learned potential PET-MAD and D3 (175 atoms): 372 s on 16 vCPUs (AMD EPYC).", "r²SCAN+rVV10 potentials and edges of a bulk crystal in our DFT code (5 atoms): 17 s on 16 vCPUs (Intel Xeon).", "HSE06 band edges of a bulk crystal in our DFT code (5 atoms): 19 s on 16 vCPUs (Intel Xeon).", "r²SCAN+rVV10 relaxation of a slab in our DFT code, 5 runs (50 to 175 atoms): 51 to 528 s each on 16 vCPUs (Intel Xeon).", "r²SCAN+rVV10 single point of a slab in our DFT code, 2 runs (175 atoms): 256 to 286 s each on 60 vCPUs (Intel Xeon).", "r²SCAN+rVV10 single point of a slab in our DFT code, 3 runs (50 to 125 atoms): 65 to 284 s each on 16 vCPUs (Intel Xeon)."]}